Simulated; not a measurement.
{"material": "F-43m TiCoSb(110) on F-43m BN(110)", "family": "junctions of semiconductors and insulators", "design": {"substrate": "BN F-43m", "film": "TiCoSb", "fit": 1}, "method": "One abrupt interface between two stoichiometric slabs in vacuum, at 0 K, with the film strained to the substrate. Indices are on the axes of each space group's standard setting. Each crystal was relaxed beforehand in r²SCAN+rVV10 in VASP. The learned potential PET-MAD ranked its faces and endings, and with D3 chose the arrangement, and but for magnetic metals and some other magnets set the film's thinning and inner displacements and each slab's far face, which DFT holds as they are. r²SCAN+rVV10 in our DFT code (PAW, 480 eV, dipole correction) relaxed up to 6 Å on each side of the interface, and the same atoms of each slab alone, for up to three pairs of endings. The values are those of the pair with the highest work of separation less the cost of its two cuts, which is the potential's less what the bare slabs gain in DFT. Band edges are those of the unstrained bulk crystals in HSE06, plus any spin–orbit shift from r²SCAN in VASP, lined up by the atoms' potentials in each slab's middle, and followed to the interface along any field there.", "check_against_measurements": {"summary": "The valence offsets were compared with published measurements on 103 pairs, whatever face was measured, and the conduction offsets on 40, many of them derived from measured gaps. They were 0.91 and 0.93 eV off (root mean square). Half of the valence offsets were within 0.38 eV, but 19 missed by over 1 eV, and the worst by 3.9 eV. Sorted afterwards, those with a face that is said to be made neutral by a partly filled plane, or with a warning of a field, did no better than predicting no change, and those with a gap of over 6 eV were about 1.2 eV off. The work and the dipole are unchecked. About a fifth of the library was added after this comparison: most of its magnets, ordered alloys and semimetals, every crystal of over 24 atoms, and those with Pr, Nd or a noble gas.", "properties": {"valence offset": {"bar": "missed, with a mean error in a change of 0.92 eV, against a bar of 0.35 and 1.76 for predicting no change", "least_change_taken_as_resolved": "0.95 eV"}, "conduction offset": {"bar": "missed, with a mean error in a change of 0.70 eV, against a bar of 0.35 and 1.42 for predicting no change", "least_change_taken_as_resolved": "0.95 eV"}}}, "known_limit": "Our DFT code often warns that a k-mesh, which is shifted off Γ, lacks the crystal's symmetry. For 107 bulk crystals with that warning, the HSE06 gaps were within 0.1 eV of VASP's. Its effect on the slabs is untested.", "warnings": ["Nothing tests how far the two crystals would react in time, or whether this interface could be grown. Other faces, endings or oxygen contents can give very different values."], "caution": "Some of these results are doubtful; see the notes after them.", "substrate": {"formula": "BN", "space_group": "F-43m", "lattice_lengths_A": [3.611, 3.611, 3.611], "face": "(110)", "cells_in_the_ending": 1, "outer_planes_before_relaxing": "BN, BN at 1.3 Å, BN at 2.6 Å", "on_the_relaxed_bare_face": "each element's outermost atom lies at a depth of 0.0 Å for N and 0.2 Å for B", "hse06_gap_eV": 5.79, "r2scan_rvv10_gap_without_spin_orbit_coupling_eV": 4.96, "spin_orbit_coupling_included": false, "bare_ionisation_energy_eV": 7.94, "bare_electron_affinity_eV": 2.15}, "film": {"formula": "TiCoSb", "space_group": "F-43m", "lattice_lengths_A": [5.84, 5.84, 5.84], "face": "(110)", "cells_in_the_ending": 1, "outer_planes_before_relaxing": "TiCoSb, TiCoSb at 2.1 Å", "on_the_relaxed_bare_face": "each element's outermost atom lies at a depth of 0.0 Å for Sb, 0.4 Å for Ti and 0.4 Å for Co", "note": "The lattice lengths are the unstrained crystal's, and the bare levels the strained film's.", "hse06_gap_eV": 1.4, "r2scan_rvv10_gap_without_spin_orbit_coupling_eV": 1.21, "spin_orbit_coupling_included": true, "bare_ionisation_energy_eV": 4.87, "bare_electron_affinity_eV": 3.47}, "fit": "3 cells of TiCoSb(110) on 8 of BN(110), with [1-1-2] along [001], in 73.7 Å² and 275 atoms; the film is strained by +1.0% and +1.0% in the plane and −0.6% along its normal", "values": {"valence_offset_eV": 1.81, "conduction_offset_eV": -2.59, "work_of_separation_J_per_m2": 1.25, "shortest_distance_across_A": 1.89, "interface_dipole_eV": -1.27, "alignment": "straddling (type I), with the lower conduction edge in TiCoSb and the higher valence edge in TiCoSb"}, "standard_errors": {}, "definitions": {"valence_offset_eV": "The film's valence edge less the substrate's.", "conduction_offset_eV": "The film's conduction edge less the substrate's.", "work_of_separation_J_per_m2": "The energy to part the interface into two relaxed slabs, with the film still strained.", "shortest_distance_across_A": "The shortest distance between an atom of the substrate and one of the film.", "interface_dipole_eV": "How far joining raises the film's levels against the substrate's, from where a common vacuum level puts them."}, "search": ["the learned potential PET-MAD, with D3's dispersion, relaxed 32 placings, and has a work of separation of 1.29 J/m² for this one", "BN ends, before relaxing and in one cell of its face, in BN, BN at 1.3 Å, BN at 2.6 Å", "TiCoSb ends, before relaxing and in one cell of its face, in TiCoSb, TiCoSb at 2.1 Å"], "other_endings": [], "bonding": "shortest distance across 1.89 Å (Co–N, the film's atom first); contacts within 1.17 times their covalent radii and 0.7 Å of both atoms' shortest: Co–N 2.7 per nm² at 1.89–2.14 Å, Ti–N 5.4 per nm² at 1.99–2.48 Å, Co–B 4.1 per nm² at 2.16–2.33 Å, Sb–N 1.4 per nm² at 2.17 Å, Ti–B 8.1 per nm² at 2.18–2.68 Å, Sb–B 4.1 per nm² at 2.50–2.60 Å", "structure": {"cell_A": [[0.0, 7.221, 0.0], [-10.212, 0.0, 0.0], [0.0, 0.0, 50.4]], "symbols": "B N B N B N B N B N B N B N B N B N B N B N B N B N B N B N B N B N B N B N B N B N B N B N B N B N B N B N B N B N B N B N B N B N B N B N B N B N B N B N B N B N B N B N B N B N B N B N B N B N B N B N B N B N B N B N B N B N B N B N B N B N B N B N B N B N B N B N B N B N B N B N B N B N B N B N B N B N B N B N B N B N B N B N B N B N B N B N B N Ti Co Sb Ti Co Sb Ti Co Sb Ti Co Sb Ti Co Sb Ti Co Sb Ti Co Sb Ti Co Sb Ti Co Sb Ti Co Sb Ti Co Sb Ti Co Sb Ti Co Sb Ti Co Sb Ti Co Sb Ti Co Sb Ti Co Sb Ti Co Sb Ti Co Sb Ti Co Sb Ti Co Sb Ti Co Sb Ti Co Sb Ti Co Sb Ti Co Sb Ti Co Sb Ti Co Sb Ti Co Sb Ti Co Sb Ti Co Sb Ti Co Sb Ti Co Sb Ti Co Sb", "substrate_atoms": 176, "positions_from_the_learned_potential_A": [[-7.66, 3.42, 7.74], [-6.38, 2.76, 7.52], [-6.38, 1.8, 8.74], [-7.66, 0.92, 8.76], [-7.66, 7.22, 10.09], [-6.38, 2.71, 10.07], [-6.38, 1.81, 11.34], [-7.66, 0.9, 11.34], [-7.66, 3.61, 12.61], [-6.38, 2.71, 12.61], [-6.38, 1.81, 13.89], [-7.66, 0.9, 13.89], [-7.66, 0.0, 15.17], [-6.38, 2.71, 15.17], [-6.38, 1.81, 16.44], [-7.66, 0.9, 16.44], [-7.65, 0.01, 17.72], [-6.38, 2.71, 17.71], [-6.37, 1.82, 19.02], [-7.66, 0.93, 19.04], [-7.63, 7.13, 20.22], [-6.34, 2.83, 20.2], [-7.66, 7.03, 7.74], [-6.38, 6.38, 7.52], [-6.38, 5.41, 8.74], [-7.66, 4.53, 8.76], [-7.66, 3.61, 10.09], [-6.38, 6.32, 10.07], [-6.38, 5.42, 11.34], [-7.66, 4.51, 11.34], [-7.66, 7.22, 12.61], [-6.38, 6.32, 12.61], [-6.38, 5.42, 13.89], [-7.66, 4.51, 13.89], [-7.66, 3.61, 15.17], [-6.38, 6.32, 15.17], [-6.38, 5.42, 16.44], [-7.66, 4.51, 16.44], [-7.66, 3.62, 17.71], [-6.38, 6.34, 17.72], [-6.38, 5.45, 19.01], [-7.66, 4.56, 18.99], [-7.64, 3.58, 20.16], [-6.38, 6.34, 20.23], [-5.11, 3.42, 7.74], [-3.83, 2.76, 7.52], [-3.83, 1.8, 8.74], [-5.11, 0.92, 8.76], [-5.11, 7.22, 10.09], [-3.83, 2.71, 10.07], [-3.83, 1.81, 11.34], [-5.11, 0.9, 11.34], [-5.11, 3.61, 12.61], [-3.83, 2.71, 12.61], [-3.83, 1.81, 13.89], [-5.11, 0.9, 13.89], [-5.11, 0.0, 15.17], [-3.83, 2.71, 15.17], [-3.83, 1.81, 16.44], [-5.11, 0.9, 16.44], [-5.11, 0.01, 17.71], [-3.84, 2.71, 17.72], [-3.84, 1.79, 19.0], [-5.11, 0.93, 19.03], [-5.14, 7.15, 20.24], [-3.81, 2.76, 20.31], [-5.11, 7.03, 7.74], [-3.83, 6.38, 7.52], [-3.83, 5.41, 8.74], [-5.11, 4.53, 8.76], [-5.11, 3.61, 10.09], [-3.83, 6.32, 10.07], [-3.83, 5.42, 11.34], [-5.11, 4.51, 11.34], [-5.11, 7.22, 12.61], [-3.83, 6.32, 12.61], [-3.83, 5.42, 13.89], [-5.11, 4.51, 13.89], [-5.11, 3.61, 15.17], [-3.83, 6.32, 15.17], [-3.83, 5.42, 16.44], [-5.11, 4.51, 16.44], [-5.11, 3.62, 17.69], [-3.83, 6.33, 17.71], [-3.84, 5.41, 18.97], [-5.1, 4.55, 18.96], [-5.08, 3.57, 20.08], [-3.84, 6.34, 20.19], [-2.55, 3.42, 7.74], [-1.28, 2.76, 7.52], [-1.28, 1.8, 8.74], [-2.55, 0.92, 8.76], [-2.55, 7.22, 10.09], [-1.28, 2.71, 10.07], [-1.28, 1.81, 11.34], [-2.55, 0.9, 11.34], [-2.55, 3.61, 12.61], [-1.28, 2.71, 12.61], [-1.28, 1.81, 13.89], [-2.55, 0.9, 13.89], [-2.55, 0.0, 15.17], [-1.28, 2.71, 15.17], [-1.28, 1.81, 16.44], [-2.55, 0.9, 16.44], [-2.56, 7.21, 17.69], [-1.27, 2.7, 17.7], [-1.28, 1.77, 18.96], [-2.57, 0.91, 18.99], [-2.54, 7.11, 20.14], [-1.31, 2.68, 20.22], [-2.55, 7.03, 7.74], [-1.28, 6.38, 7.52], [-1.28, 5.41, 8.74], [-2.55, 4.53, 8.76], [-2.55, 3.61, 10.09], [-1.28, 6.32, 10.07], [-1.28, 5.42, 11.34], [-2.55, 4.51, 11.34], [-2.55, 7.22, 12.61], [-1.28, 6.32, 12.61], [-1.28, 5.42, 13.89], [-2.55, 4.51, 13.89], [-2.55, 3.61, 15.17], [-1.28, 6.32, 15.17], [-1.28, 5.42, 16.44], [-2.55, 4.51, 16.44], [-2.55, 3.59, 17.67], [-1.28, 6.31, 17.71], [-1.28, 5.37, 18.98], [-2.56, 4.5, 19.0], [-2.55, 3.43, 20.01], [-1.3, 6.32, 20.13], [-0.0, 3.42, 7.74], [-8.94, 2.76, 7.52], [-8.94, 1.8, 8.74], [-0.0, 0.92, 8.76], [-10.21, 7.22, 10.09], [-8.94, 2.71, 10.07], [-8.94, 1.81, 11.34], [-10.21, 0.9, 11.34], [0.0, 3.61, 12.61], [-8.94, 2.71, 12.61], [-8.94, 1.81, 13.89], [-10.21, 0.9, 13.89], [-10.21, 0.0, 15.17], [-8.94, 2.71, 15.17], [-8.94, 1.81, 16.44], [0.0, 0.9, 16.44], [-10.21, 7.22, 17.7], [-8.93, 2.71, 17.74], [-8.92, 1.8, 19.05], [-10.21, 0.92, 19.02], [-0.04, 7.09, 20.13], [-8.92, 2.8, 20.27], [-0.0, 7.03, 7.74], [-8.94, 6.38, 7.52], [-8.94, 5.41, 8.74], [-0.0, 4.53, 8.76], [-10.21, 3.61, 10.09], [-8.94, 6.32, 10.07], [-8.94, 5.42, 11.34], [-10.21, 4.51, 11.34], [0.0, 7.22, 12.61], [-8.94, 6.32, 12.61], [-8.94, 5.42, 13.89], [-10.21, 4.51, 13.89], [-10.21, 3.61, 15.17], [-8.94, 6.32, 15.17], [-8.94, 5.42, 16.44], [0.0, 4.51, 16.44], [-10.21, 3.6, 17.7], [-8.94, 6.32, 17.72], [-8.94, 5.41, 18.99], [-0.01, 4.5, 19.01], [-0.01, 3.47, 20.14], [-8.95, 6.35, 20.22], [-9.24, 6.05, 42.56], [-8.39, 3.64, 42.53], [-7.55, 1.22, 42.88], [-9.19, 2.51, 40.74], [-8.38, 0.05, 40.67], [-0.68, 0.1, 40.62], [-9.2, 6.11, 38.61], [-8.35, 3.69, 38.6], [-7.49, 1.3, 38.65], [-9.2, 2.5, 36.58], [-8.35, 0.09, 36.58], [-0.68, 0.1, 36.58], [-9.2, 6.11, 34.53], [-8.35, 3.7, 34.53], [-7.49, 1.3, 34.53], [-9.2, 2.5, 32.48], [-8.35, 0.09, 32.48], [-0.68, 0.1, 32.48], [-9.2, 6.11, 30.43], [-8.35, 3.7, 30.43], [-7.49, 1.3, 30.42], [-9.2, 2.5, 28.37], [-8.35, 0.09, 28.37], [-0.68, 0.1, 28.37], [-9.18, 6.12, 26.32], [-8.33, 3.69, 26.31], [-7.47, 1.29, 26.35], [-9.21, 2.47, 24.34], [-8.36, 0.03, 24.35], [-0.69, 0.17, 24.26], [-9.07, 6.12, 22.21], [-8.43, 3.57, 22.12], [-7.47, 1.18, 22.36], [-2.44, 1.23, 42.56], [-1.59, 6.04, 42.53], [-0.74, 3.63, 42.88], [-2.38, 4.92, 40.74], [-1.57, 2.45, 40.67], [-4.09, 2.51, 40.62], [-2.39, 1.29, 38.61], [-1.54, 6.1, 38.6], [-0.69, 3.7, 38.65], [-2.39, 4.91, 36.58], [-1.54, 2.5, 36.58], [-4.08, 2.51, 36.58], [-2.39, 1.3, 34.53], [-1.54, 6.11, 34.53], [-0.68, 3.71, 34.53], [-2.39, 4.91, 32.48], [-1.54, 2.5, 32.48], [-4.08, 2.51, 32.48], [-2.39, 1.3, 30.43], [-1.54, 6.11, 30.43], [-0.68, 3.71, 30.42], [-2.39, 4.91, 28.37], [-1.54, 2.5, 28.37], [-4.08, 2.51, 28.37], [-2.38, 1.34, 26.33], [-1.55, 6.12, 26.31], [-0.65, 3.74, 26.39], [-2.4, 4.94, 24.43], [-1.54, 2.55, 24.37], [-4.09, 2.52, 24.27], [-2.29, 1.71, 22.07], [-1.39, 6.68, 21.98], [-0.66, 4.12, 22.59], [-5.84, 3.64, 42.56], [-4.99, 1.23, 42.53], [-4.15, 6.03, 42.88], [-5.79, 0.1, 40.74], [-4.98, 4.86, 40.67], [-7.49, 4.91, 40.62], [-5.8, 3.7, 38.61], [-4.95, 1.29, 38.6], [-4.09, 6.11, 38.65], [-5.79, 0.1, 36.58], [-4.94, 4.9, 36.58], [-7.49, 4.91, 36.58], [-5.79, 3.71, 34.53], [-4.94, 1.29, 34.53], [-4.08, 6.12, 34.53], [-5.79, 0.1, 32.48], [-4.94, 4.9, 32.48], [-7.49, 4.91, 32.48], [-5.79, 3.71, 30.43], [-4.94, 1.29, 30.43], [-4.08, 6.12, 30.42], [-5.79, 0.1, 28.37], [-4.94, 4.9, 28.37], [-7.49, 4.91, 28.37], [-5.78, 3.71, 26.32], [-4.94, 1.31, 26.33], [-4.1, 6.14, 26.36], [-5.76, 0.08, 24.28], [-4.93, 4.92, 24.26], [-7.48, 4.86, 24.23], [-5.95, 3.45, 22.16], [-4.9, 1.18, 22.3], [-3.87, 6.18, 22.39]], "relaxed_positions_A": [[-7.66, 3.42, 7.74], [-6.38, 2.76, 7.52], [-6.38, 1.8, 8.74], [-7.66, 0.92, 8.76], [-7.66, 7.22, 10.09], [-6.38, 2.71, 10.07], [-6.38, 1.81, 11.34], [-7.66, 0.9, 11.34], [-7.66, 3.61, 12.61], [-6.38, 2.71, 12.61], [-6.38, 1.81, 13.89], [-7.66, 0.9, 13.89], [-7.66, 0.0, 15.17], [-6.38, 2.71, 15.17], [-6.38, 1.81, 16.44], [-7.66, 0.9, 16.44], [-7.66, 0.01, 17.73], [-6.39, 2.71, 17.72], [-6.38, 1.83, 19.04], [-7.66, 0.93, 19.04], [-7.64, 7.14, 20.23], [-6.35, 2.81, 20.23], [-7.66, 7.03, 7.74], [-6.38, 6.38, 7.52], [-6.38, 5.41, 8.74], [-7.66, 4.53, 8.76], [-7.66, 3.61, 10.09], [-6.38, 6.32, 10.07], [-6.38, 5.42, 11.34], [-7.66, 4.51, 11.34], [-7.66, 7.22, 12.61], [-6.38, 6.32, 12.61], [-6.38, 5.42, 13.89], [-7.66, 4.51, 13.89], [-7.66, 3.61, 15.17], [-6.38, 6.32, 15.17], [-6.38, 5.42, 16.44], [-7.66, 4.51, 16.44], [-7.66, 3.62, 17.72], [-6.38, 6.33, 17.72], [-6.38, 5.43, 19.03], [-7.66, 4.55, 19.0], [-7.65, 3.59, 20.19], [-6.39, 6.33, 20.26], [-5.11, 3.42, 7.74], [-3.83, 2.76, 7.52], [-3.83, 1.8, 8.74], [-5.11, 0.92, 8.76], [-5.11, 7.22, 10.09], [-3.83, 2.71, 10.07], [-3.83, 1.81, 11.34], [-5.11, 0.9, 11.34], [-5.11, 3.61, 12.61], [-3.83, 2.71, 12.61], [-3.83, 1.81, 13.89], [-5.11, 0.9, 13.89], [-5.11, 0.0, 15.17], [-3.83, 2.71, 15.17], [-3.83, 1.81, 16.44], [-5.11, 0.9, 16.44], [-5.12, 0.0, 17.72], [-3.83, 2.7, 17.72], [-3.83, 1.79, 19.01], [-5.11, 0.93, 19.03], [-5.15, 7.14, 20.21], [-3.78, 2.72, 20.31], [-5.11, 7.03, 7.74], [-3.83, 6.38, 7.52], [-3.83, 5.41, 8.74], [-5.11, 4.53, 8.76], [-5.11, 3.61, 10.09], [-3.83, 6.32, 10.07], [-3.83, 5.42, 11.34], [-5.11, 4.51, 11.34], [-5.11, 7.22, 12.61], [-3.83, 6.32, 12.61], [-3.83, 5.42, 13.89], [-5.11, 4.51, 13.89], [-5.11, 3.61, 15.17], [-3.83, 6.32, 15.17], [-3.83, 5.42, 16.44], [-5.11, 4.51, 16.44], [-5.11, 3.61, 17.72], [-3.83, 6.32, 17.71], [-3.84, 5.4, 18.99], [-5.09, 4.53, 18.98], [-5.07, 3.59, 20.2], [-3.84, 6.34, 20.18], [-2.55, 3.42, 7.74], [-1.28, 2.76, 7.52], [-1.28, 1.8, 8.74], [-2.55, 0.92, 8.76], [-2.55, 7.22, 10.09], [-1.28, 2.71, 10.07], [-1.28, 1.81, 11.34], [-2.55, 0.9, 11.34], [-2.55, 3.61, 12.61], [-1.28, 2.71, 12.61], [-1.28, 1.81, 13.89], [-2.55, 0.9, 13.89], [-2.55, 0.0, 15.17], [-1.28, 2.71, 15.17], [-1.28, 1.81, 16.44], [-2.55, 0.9, 16.44], [-2.55, 7.2, 17.7], [-1.27, 2.7, 17.7], [-1.28, 1.77, 18.98], [-2.56, 0.9, 18.99], [-2.53, 7.11, 20.14], [-1.3, 2.67, 20.21], [-2.55, 7.03, 7.74], [-1.28, 6.38, 7.52], [-1.28, 5.41, 8.74], [-2.55, 4.53, 8.76], [-2.55, 3.61, 10.09], [-1.28, 6.32, 10.07], [-1.28, 5.42, 11.34], [-2.55, 4.51, 11.34], [-2.55, 7.22, 12.61], [-1.28, 6.32, 12.61], [-1.28, 5.42, 13.89], [-2.55, 4.51, 13.89], [-2.55, 3.61, 15.17], [-1.28, 6.32, 15.17], [-1.28, 5.42, 16.44], [-2.55, 4.51, 16.44], [-2.56, 3.59, 17.68], [-1.27, 6.31, 17.71], [-1.28, 5.36, 18.99], [-2.56, 4.49, 18.99], [-2.55, 3.41, 20.0], [-1.3, 6.32, 20.14], [-0.0, 3.42, 7.74], [-8.94, 2.76, 7.52], [-8.94, 1.8, 8.74], [-0.0, 0.92, 8.76], [-10.21, 7.22, 10.09], [-8.94, 2.71, 10.07], [-8.94, 1.81, 11.34], [-10.21, 0.9, 11.34], [0.0, 3.61, 12.61], [-8.94, 2.71, 12.61], [-8.94, 1.81, 13.89], [-10.21, 0.9, 13.89], [-10.21, 0.0, 15.17], [-8.94, 2.71, 15.17], [-8.94, 1.81, 16.44], [0.0, 0.9, 16.44], [-10.2, 7.21, 17.72], [-8.93, 2.71, 17.73], [-8.92, 1.8, 19.06], [-10.21, 0.92, 19.02], [-0.05, 7.11, 20.16], [-8.93, 2.8, 20.27], [-0.0, 7.03, 7.74], [-8.94, 6.38, 7.52], [-8.94, 5.41, 8.74], [-0.0, 4.53, 8.76], [-10.21, 3.61, 10.09], [-8.94, 6.32, 10.07], [-8.94, 5.42, 11.34], [-10.21, 4.51, 11.34], [0.0, 7.22, 12.61], [-8.94, 6.32, 12.61], [-8.94, 5.42, 13.89], [-10.21, 4.51, 13.89], [-10.21, 3.61, 15.17], [-8.94, 6.32, 15.17], [-8.94, 5.42, 16.44], [0.0, 4.51, 16.44], [-10.21, 3.59, 17.71], [-8.94, 6.32, 17.72], [-8.94, 5.4, 19.01], [-0.01, 4.5, 19.02], [-0.01, 3.48, 20.17], [-8.95, 6.35, 20.22], [-9.26, 6.19, 42.58], [-8.41, 3.77, 42.55], [-7.56, 1.36, 42.89], [-9.2, 2.65, 40.75], [-8.39, 0.18, 40.69], [-0.7, 0.24, 40.64], [-9.21, 6.25, 38.62], [-8.36, 3.83, 38.61], [-7.51, 1.43, 38.66], [-9.21, 2.64, 36.6], [-8.36, 0.23, 36.6], [-0.69, 0.24, 36.6], [-9.21, 6.25, 34.55], [-8.36, 3.84, 34.55], [-7.5, 1.44, 34.55], [-9.21, 2.64, 32.49], [-8.36, 0.23, 32.49], [-0.69, 0.24, 32.49], [-9.21, 6.25, 30.44], [-8.36, 3.84, 30.44], [-7.5, 1.44, 30.44], [-9.21, 2.64, 28.39], [-8.36, 0.23, 28.39], [-0.69, 0.24, 28.39], [-9.21, 6.24, 26.33], [-8.34, 3.82, 26.33], [-7.48, 1.43, 26.35], [-9.21, 2.57, 24.33], [-8.37, 0.17, 24.36], [-0.7, 0.28, 24.25], [-9.08, 6.19, 22.2], [-8.51, 3.68, 22.17], [-7.49, 1.28, 22.32], [-2.45, 1.37, 42.58], [-1.6, 6.18, 42.55], [-0.75, 3.76, 42.89], [-2.4, 5.05, 40.75], [-1.59, 2.59, 40.69], [-4.1, 2.65, 40.64], [-2.4, 1.43, 38.62], [-1.56, 6.24, 38.61], [-0.7, 3.84, 38.66], [-2.4, 5.05, 36.6], [-1.55, 2.63, 36.6], [-4.1, 2.64, 36.6], [-2.4, 1.44, 34.55], [-1.55, 6.25, 34.55], [-0.69, 3.85, 34.55], [-2.4, 5.05, 32.49], [-1.55, 2.63, 32.49], [-4.1, 2.64, 32.49], [-2.4, 1.44, 30.44], [-1.55, 6.25, 30.44], [-0.69, 3.85, 30.44], [-2.4, 5.05, 28.39], [-1.55, 2.63, 28.39], [-4.1, 2.64, 28.39], [-2.4, 1.45, 26.33], [-1.57, 6.25, 26.32], [-0.67, 3.86, 26.37], [-2.43, 5.07, 24.42], [-1.58, 2.65, 24.38], [-4.1, 2.66, 24.24], [-2.32, 1.75, 22.05], [-1.42, 6.69, 21.99], [-0.71, 4.15, 22.56], [-5.85, 3.78, 42.58], [-5.0, 1.37, 42.55], [-4.16, 6.17, 42.89], [-5.8, 0.24, 40.75], [-4.99, 5.0, 40.69], [-7.5, 5.05, 40.64], [-5.81, 3.84, 38.62], [-4.96, 1.42, 38.61], [-4.1, 6.25, 38.66], [-5.8, 0.23, 36.6], [-4.95, 5.04, 36.6], [-7.5, 5.05, 36.6], [-5.8, 3.84, 34.55], [-4.95, 1.43, 34.55], [-4.1, 6.25, 34.55], [-5.8, 0.23, 32.49], [-4.95, 5.04, 32.49], [-7.5, 5.05, 32.49], [-5.8, 3.84, 30.44], [-4.95, 1.43, 30.44], [-4.1, 6.25, 30.44], [-5.8, 0.23, 28.39], [-4.95, 5.04, 28.39], [-7.5, 5.05, 28.39], [-5.79, 3.84, 26.32], [-4.95, 1.45, 26.33], [-4.13, 6.28, 26.35], [-5.78, 0.25, 24.25], [-4.94, 5.06, 24.24], [-7.51, 5.0, 24.26], [-6.02, 3.7, 22.16], [-4.91, 1.34, 22.29], [-3.92, 6.32, 22.35]], "largest_force_eV_per_A": 0.196}, "notes_on_the_results": {"warnings": ["The slab of TiCoSb carries a field, by which its levels are put 0.12 eV lower at the interface than in its middle. The values are less sure for that.", "Alone, the slab of TiCoSb has states deep in its gap, as a face that isn't fully reconstructed does. Its bare levels, the dipole and the work may therefore be far from a real surface's, and so may the line-up where the crystals hardly bond."]}, "run_times": ["structure search with the learned potential PET-MAD and D3 (275 atoms): 897 s on 16 vCPUs (AMD EPYC).", "r²SCAN+rVV10 potentials and edges of a bulk crystal in our DFT code, 2 runs (2 to 3 atoms): 5 to 10 s each on 16 vCPUs (AMD EPYC, Intel Xeon).", "HSE06 band edges of a bulk crystal in our DFT code, 2 runs (2 to 3 atoms): 6 to 9 s each on 16 vCPUs (AMD EPYC).", "r²SCAN+rVV10 relaxation of a slab in our DFT code, 3 runs (99 to 275 atoms): 140 to 1,943 s each on 16 vCPUs (AMD EPYC).", "r²SCAN+rVV10 single point of a slab in our DFT code, 3 runs (99 to 275 atoms): 47 to 462 s each on 16 vCPUs (AMD EPYC, Intel Xeon)."]}